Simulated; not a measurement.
{"film": "amorphous In–Al–Zn oxide (In:Al:Zn = 3:1:2)", "defect": "an oxygen vacancy", "series": "Oxygen vacancies in amorphous In–Al–Zn oxide (In:Al:Zn = 3:1:2), from site to site", "method": "Plane-wave PAW DFT in our DFT code, at the one k-point (¼, ¼, ¼) and at the film's own fixed lattice. r²SCAN found the structures, with the middle of a smooth cutoff at 330 eV in the searches and then at 540 eV. HSE06, DD-PBE0 and HISS are single points at those structures, at 510 eV. DD-PBE0 has 1/ε∞ = 0.274 of exact exchange, by the film's calculated ε∞, and HISS is a double range-separated hybrid. An even number of electrons was relaxed without spin, and then tested for a lower magnetic state in r²SCAN, but in the hybrids only at saddles with a narrow gap. \"HSE06, relaxed\" is no single point, but has each structure converged again in HSE06. At each charge DFT relaxed starting structures about the site, and for a full shell that stayed there a learned potential proposed more. The lowest form at the site was taken, which needn't be the lowest in the cell. Where hops were searched, it then settled, step by step, into any lower minimum that it reaches with its electrons kept, either over less than 0.2 eV or, if that minimum is no hop away, by a way no higher than its lowest hop. Values are for the settled form unless they say otherwise. A vacancy lies at that O site of the perfect film which is left over when all O are matched to those by the least movement, so it can move while trapped electrons stay on some of the same metals. An ionised one often settles at another site, and its main level then includes that move. Annealing, which wasn't done, would let an ionised one find lower sites and the glass close up further about it, and so raise its levels. Where no other start held two electrons, some moved metals or an O by 1 to 3 Å to make room for them, and how fast such a form arises is unknown. A hop moves an O or H by over 1.5 Å to another site, or changes what an H is bonded to. It keeps any trapped electrons at every minimum and saddle on its way, and in r²SCAN has a barrier back of at least 0.15 eV. Its barrier is r²SCAN's highest saddle over the start, with no zero-point energy or correction for images. Where it has several, those within 0.1 eV of that one were tested too, and some lower ones, as where its prefactor is large. Its rate adds the waiting time over any of them that lengthens the wait by a quarter or more in some method. An untested one may still be the slowest. A rate is along that one way, and counts no time in any minimum but the start. A hop's end may fall further. A single hop may be undone, so these aren't the activation energies of diffusion. Climbing-image nudged elastic bands (NEBs) ran towards the likeliest neighbouring minima. A saddle was sought at each hump, and any that converged was relaxed down both sides, until saddles, or NEBs with no hump, joined the two ends, or a few rounds had run. The lowest hops found are given, with each sort of end in turn. Rates are from harmonic transition-state theory with quantum modes and no thermal expansion, times Skodje and Truhlar's tunnelling factor for a parabolic barrier. A prefactor is one saddle's rate divided by exp(−barrier/kT), so it includes the zero-point energy, which the barrier leaves out. Every method's rate has r²SCAN's prefactor, in which any other mode within 15 cm⁻¹ of zero counts as 15. The modes are the whole cell's, at the lower cutoff. Structures and charges are r²SCAN's. A metal counts as bonded to O and to H within 2.65 and 2.45 Å for In, 2.35 and 2.2 Å for Al and 2.5 and 2.25 Å for Zn. A bond to O is broken or made if it passes that by 0.15 Å on both sides. Coordinates are in Å from the O, the vacant site, the H or the middle of two H.", "film's_making": "The film is modelled by 6 cubic and periodic cells of 154 atoms, with no surface and no hydrogen of their own. They're fully oxidised (In at +3, Al at +3, Zn at +2), so no cation dopes them, and they have no carriers. A learned potential cooled each from a melt, at 30 K/ps from 1,900 to 700 K, at no pressure. Its cations began mixed at random, and cells so small can't show whether they would separate. r²SCAN relaxed the cells to zero pressure, though a cube keeps a shear stress, mostly of 1 to 2 GPa, and aged them: it put a vacancy (neutral, and +2) or a proton at each O, or a hydride beside each metal atom, relaxed, undid that and relaxed again, and kept forms that were over 0.04 eV lower with no O–O or metal–metal bond. A wider search can still find lower ones. A sputtered or ALD film isn't made so, and its structure may differ.", "known_errors": "A random sample of defects was repeated, across some tens of amorphous oxides of In or Sn with various other cations. At the same structures, 55 r²SCAN barriers differed in VASP by 0.04 eV (root mean square; 5% of their mean). Against the RPA at the same structures, 227 barriers differed by 14% of their mean in r²SCAN, 8% in HSE06, 7% in DD-PBE0 and 18% in HISS (root mean squares). On average r²SCAN's were 7% lower, and HISS's 7% higher. The following tests are of the same methods in amorphous In–Ga–Zn oxides, and not in this film. At 34 sites r²SCAN's search was repeated with twice the effort and another seed. Of their 50 lowest barriers, 37 stayed within 0.05 eV. The rest moved by a median of 24%, and three several-fold, mostly as the defect began in another form. At the full cutoff and with opposite finite differences, 12 hops' r²SCAN prefactors moved by 0.08 of a decade (root mean square; 20%), but the harmonic approximation itself wasn't tested. Converged again in cells eight times as large, in r²SCAN at the lower cutoff, 61 barriers moved by 0.10 eV (root mean square; 12% of their mean), and most where the defect rearranges the film widely. Nine more had saddles whose filled level lay over r²SCAN's conduction edge or within 0.3 eV of it, and at least four of those ionised. Even with their electrons kept at the defect, the nine fell by 25% on average (17% in HSE06 at those structures), and two by over 75%. ", "lab_check": "Nothing that this method gives for defects in this film has been checked against measurements. Against six measured amorphous oxides with Sn or Mg, HSE06's gaps were on average 31% too narrow, and HISS's and DD-PBE0's 12 and 15% off (root mean squares). What follows is of the same method in oxides of In, Ga and Zn alone. We found no measured barrier or rate that is known to be this defect's, so these values are unchecked. Models of films' anneals and transistors' drift that were built on like calculations have missed their tests against measurements.", "cell": {"atoms": "In33 Al11 Zn22 O88", "side_Å": 12.54, "film's_density_g/cm³": 5.88}, "site": "cell 2, site 101 (In3Al), an O that was chosen at random, apart from its cell's others", "charges": [{"charge": "+2", "start": {"vacant_O_site_in_the_perfect_film": {"its_metals_(and_how_many_O_each_has)": "Al at 1.92 Å (5 O), In at 2.13 Å (5 O), In at 2.14 Å (6 O), In at 2.55 Å (6 O)", "Bader_charge_e": -1.42, "electron's_potential_energy_over_the_mean_at_O_eV": 0.45}}, "search": "11 relaxations at neighbouring places, 17 NEBs and 17 saddles", "hops": [{"hop": "the vacancy moves", "saddles_on_the_way": 5, "at_the_highest": "a rearrangement on the way", "film's_change": {"furthest_move": "O by 2.29 Å", "move_over_0.5_Å": "6 O, 1 Zn and 1 In", "bonds_broken": "3 In–O, 1 Al–O and 5 Zn–O", "bonds_made": "5 In–O, 1 Al–O and 1 Zn–O"}, "saddle": {"its_unstable_mode_moves_most": "O", "moving_O's_metals": "In at 2.06 Å (5 O), In at 2.15 Å (5 O), In at 2.16 Å (5 O)", "atoms_within_3.5_Å_of_the_moving_O_xyz": "O 0.00 0.00 0.00; In 1.47 1.16 0.86; In 0.12 -2.15 -0.12; In -1.55 1.48 0.26; Zn -0.47 0.17 -2.56; O -1.87 -1.83 -0.60; O -0.56 1.87 2.09; O -1.07 1.90 -1.87; O 2.97 -0.06 -0.13; O 1.50 0.59 -2.61; O 1.40 -2.16 1.70; O 1.21 2.87 -0.34; Al 2.53 -0.59 -1.79; O 1.79 -2.20 -1.46; O -3.34 0.39 0.56; In -2.80 -1.56 1.29", "imaginary_wavenumber_cm⁻¹": 42}, "end": {"metals_about_the_emptied_site": "In2Zn2"}, "end_over_the_start_eV": {"r²SCAN": 0.26, "HSE06": 0.27, "DD-PBE0": 0.25, "HISS": 0.16, "HSE06, relaxed": 0.27}, "barrier_eV": {"r²SCAN": 0.62, "HSE06": 0.59, "DD-PBE0": 0.56, "HISS": 0.4, "HSE06, relaxed": 0.61}, "barrier's_range_across_methods": {"eV": 0.22, "percent_of_their_mean": 39}, "zero-point_change_eV": 0.05, "other_saddles_that_slow_it": [{"over_r²SCAN's_highest_eV": {"r²SCAN": -0.02, "HSE06": 0.02, "DD-PBE0": 0.03, "HISS": 0.09}, "imaginary_wavenumber_cm⁻¹": 75, "zero-point_change_eV": 0.03, "prefactor_THz": {"100 °C": 4.6, "250 °C": 5.9, "400 °C": 6.6}}, {"over_r²SCAN's_highest_eV": {"r²SCAN": -0.09, "HSE06": -0.01, "DD-PBE0": 0.0, "HISS": 0.06}, "imaginary_wavenumber_cm⁻¹": 47, "zero-point_change_eV": 0.03, "prefactor_THz": {"100 °C": 2.6, "250 °C": 3.1, "400 °C": 3.3}}], "rates": {"100 °C": {"prefactor_THz": 6.4, "log10_of_the_rate_per_second": {"r²SCAN": 4.2, "HSE06": 4.1, "DD-PBE0": 4.4, "HISS": 5.8, "HSE06, relaxed": 3.9}, "range_in_decades": 1.8}, "250 °C": {"prefactor_THz": 9.0, "log10_of_the_rate_per_second": {"r²SCAN": 6.6, "HSE06": 6.5, "DD-PBE0": 6.7, "HISS": 7.7, "HSE06, relaxed": 6.4}, "range_in_decades": 1.3}, "400 °C": {"prefactor_THz": 10.0, "log10_of_the_rate_per_second": {"r²SCAN": 7.9, "HSE06": 7.8, "DD-PBE0": 8.0, "HISS": 8.8, "HSE06, relaxed": 7.7}, "range_in_decades": 1.0}}, "notes": ["Its rates count the other saddles given too, while the barrier and the prefactor beside them are those of r²SCAN's highest alone. A height over it is from single points at both saddles, as the search left them, with spin tested only at a narrow gap. Relaxed HSE06 takes HSE06's."]}, {"hop": "the vacancy moves", "saddles_on_the_way": 4, "at_the_highest": "a rearrangement on the way", "film's_change": {"furthest_move": "O by 1.99 Å", "move_over_0.5_Å": "12 O, 5 Zn, 1 In and 1 Al", "bonds_broken": "2 In–O, 1 Al–O and 13 Zn–O", "bonds_made": "10 In–O and 8 Zn–O"}, "saddle": {"its_unstable_mode_moves_most": "O", "moving_O's_metals": "Al at 1.80 Å (4 O), In at 2.15 Å (5 O), In at 2.22 Å (5 O)", "atoms_within_3.5_Å_of_the_moving_O_xyz": "O 0.00 0.00 0.00; Al 1.08 -0.92 -1.11; In -1.97 -0.37 0.77; In 0.15 2.15 0.53; Zn 1.30 -1.19 1.84; O 2.46 -1.05 -0.03; O -1.72 1.62 1.43; O 1.54 0.18 -2.44; O -1.74 -2.41 0.46; O 0.54 2.50 -1.61; O 0.87 -2.64 -1.42; Zn -0.87 1.64 -2.64; O 2.69 1.86 -0.21; Al 2.18 1.76 -1.89", "imaginary_wavenumber_cm⁻¹": 110}, "end": {"metals_about_the_emptied_site": "InAlZn2"}, "end_over_the_start_eV": {"r²SCAN": 0.73, "HSE06": 0.88, "DD-PBE0": 0.87, "HISS": 0.87, "HSE06, relaxed": 0.89}, "barrier_eV": {"r²SCAN": 0.99, "HSE06": 1.07, "DD-PBE0": 1.05, "HISS": 0.99, "HSE06, relaxed": 1.09}, "barrier's_range_across_methods": {"eV": 0.09, "percent_of_their_mean": 9}, "zero-point_change_eV": -0.01, "rates": {"100 °C": {"prefactor_THz": 1.2, "log10_of_the_rate_per_second": {"r²SCAN": -1.4, "HSE06": -2.3, "DD-PBE0": -2.1, "HISS": -1.4, "HSE06, relaxed": -2.6}, "range_in_decades": 1.2}, "250 °C": {"prefactor_THz": 1.1, "log10_of_the_rate_per_second": {"r²SCAN": 2.5, "HSE06": 1.8, "DD-PBE0": 2.0, "HISS": 2.5, "HSE06, relaxed": 1.6}, "range_in_decades": 0.9}, "400 °C": {"prefactor_THz": 1.1, "log10_of_the_rate_per_second": {"r²SCAN": 4.6, "HSE06": 4.1, "DD-PBE0": 4.2, "HISS": 4.6, "HSE06, relaxed": 3.9}, "range_in_decades": 0.7}}}, {"hop": "the vacancy moves", "saddles_on_the_way": 2, "film's_change": {"furthest_move": "O by 4.09 Å", "move_over_0.5_Å": "10 O, 1 In and 4 Zn", "bonds_broken": "5 In–O, 1 Al–O and 2 Zn–O", "bonds_made": "9 In–O, 2 Al–O and 3 Zn–O"}, "saddle": {"its_unstable_mode_moves_most": "O", "moving_O's_metals": "In at 2.02 Å (5 O), In at 2.04 Å (6 O)", "atoms_within_3.5_Å_of_the_moving_O_xyz": "O 0.00 0.00 0.00; In 1.83 0.61 0.61; In -0.53 -1.11 1.63; O -2.53 -0.13 0.82; Al -2.21 1.65 0.69; O 1.50 -0.41 2.49; O -1.33 2.68 -0.52; O -0.29 0.02 -3.10; O 2.31 1.81 -1.17; In -2.85 -0.92 -1.21; O 0.29 -3.04 1.25", "imaginary_wavenumber_cm⁻¹": 99}, "end": {"metals_about_the_emptied_site": "In4"}, "end_over_the_start_eV": {"r²SCAN": 0.2, "HSE06": 0.15, "DD-PBE0": 0.13, "HISS": 0.09, "HSE06, relaxed": 0.17}, "barrier_eV": {"r²SCAN": 1.05, "HSE06": 1.01, "DD-PBE0": 1.01, "HISS": 1.07, "HSE06, relaxed": 1.02}, "barrier's_range_across_methods": {"eV": 0.06, "percent_of_their_mean": 6}, "zero-point_change_eV": 0.01, "rates": {"100 °C": {"prefactor_THz": 0.13, "log10_of_the_rate_per_second": {"r²SCAN": -3.0, "HSE06": -2.5, "DD-PBE0": -2.5, "HISS": -3.4, "HSE06, relaxed": -2.6}, "range_in_decades": 0.9}, "250 °C": {"prefactor_THz": 0.13, "log10_of_the_rate_per_second": {"r²SCAN": 1.1, "HSE06": 1.4, "DD-PBE0": 1.4, "HISS": 0.8, "HSE06, relaxed": 1.3}, "range_in_decades": 0.6}, "400 °C": {"prefactor_THz": 0.14, "log10_of_the_rate_per_second": {"r²SCAN": 3.3, "HSE06": 3.6, "DD-PBE0": 3.6, "HISS": 3.1, "HSE06, relaxed": 3.5}, "range_in_decades": 0.5}}}]}, {"charge": "0", "start": {"vacant_O_site_in_the_perfect_film": {"its_metals_(and_how_many_O_each_has)": "Al at 1.92 Å (5 O), In at 2.13 Å (5 O), In at 2.14 Å (6 O), In at 2.55 Å (6 O)", "Bader_charge_e": -1.42, "electron's_potential_energy_over_the_mean_at_O_eV": 0.45}, "trapped_electrons": {"of_the_highest_filled_level": "In with 4 O has 19% (and gains 0.68 e), In with 4 O has 13% (and gains 0.46 e)", "closest_of_those_metals": "In–In at 2.84 Å, against 2.97 in the perfect film"}}, "search": "12 relaxations at neighbouring places, 17 NEBs and 19 saddles", "ionising": "It can give electrons to the conduction band. In r²SCAN the lowest such way found has its top 0.11 eV over the start. That is only an upper bound, and has no rate, since the band lies well over its true edge at this k-point. That way is lower than any hop that was found at this charge, so in r²SCAN it would probably ionise first.", "hops": [{"hop": "the vacancy moves", "saddles_on_the_way": 2, "film's_change": {"furthest_move": "O by 3.06 Å", "move_over_0.5_Å": "1 O and 1 In", "bonds_broken": "1 In–O and 2 Zn–O", "bonds_made": "2 In–O and 1 Al–O"}, "saddle": {"its_unstable_mode_moves_most": "O", "moving_O's_metals": "Al at 1.90 Å (5 O), Zn at 1.95 Å (4 O), In at 2.06 Å (3 O)", "atoms_within_3.5_Å_of_the_moving_O_xyz": "O 0.00 0.00 0.00; Al -0.94 0.85 -1.42; Zn -0.59 1.07 1.52; In 1.52 -1.25 -0.62; O -1.16 -0.90 -1.90; O -1.35 2.06 0.06; Zn -1.93 -1.61 -0.11; O 1.15 1.51 2.19; O 2.57 -1.30 1.15; In 2.13 2.20 0.63; O 0.08 1.81 -2.63; O -1.53 0.40 3.06; O -2.05 -1.98 1.94", "imaginary_wavenumber_cm⁻¹": 119}, "end": {"trapped_electrons": {"of_the_highest_filled_level": "In with 4 O has 16% (and gains 0.59 e), Zn with 3 O has 14% (and gains 0.33 e), In with 5 O has 7% (and gains 0.25 e)", "closest_of_those_metals": "In–Zn at 2.76 Å, against 3.43 in the perfect film"}, "metals_about_the_emptied_site": "In2Zn2"}, "end_over_the_start_eV": {"r²SCAN": 0.4, "HSE06": 0.52, "DD-PBE0": 0.55, "HISS": 0.7}, "barrier_eV": {"r²SCAN": 1.26, "HSE06": 1.21, "DD-PBE0": 1.21, "HISS": 1.23}, "barrier's_range_across_methods": {"eV": 0.05, "percent_of_their_mean": 4}, "zero-point_change_eV": 0.0, "other_saddles_that_slow_it": [{"over_r²SCAN's_highest_eV": {"r²SCAN": -0.1, "HSE06": 0.23, "DD-PBE0": 0.39, "HISS": 0.76}, "imaginary_wavenumber_cm⁻¹": 100, "zero-point_change_eV": -0.07, "prefactor_THz": {"100 °C": 82.0, "250 °C": 59.0, "400 °C": 51.0}}], "rates": {"100 °C": {"prefactor_THz": 0.27, "log10_of_the_rate_per_second": {"DD-PBE0": -7.7}}, "250 °C": {"prefactor_THz": 0.26, "log10_of_the_rate_per_second": {"DD-PBE0": -1.7}}, "400 °C": {"prefactor_THz": 0.26, "log10_of_the_rate_per_second": {"DD-PBE0": 1.6}}}, "notes": ["At the end, relaxing in HSE06 led to another structure, with a move of 0.7 Å, so that has no value.", "Its rates count the other saddle given too, while the barrier and the prefactor beside them are those of r²SCAN's highest alone. A height over it is from single points at both saddles, as the search left them, with spin tested only at a narrow gap.", "It has no rate in r²SCAN, HSE06 and HISS, where at another of its saddles the highest filled level lies over the conduction edge or within 0.3 eV of it."]}, {"hop": "the vacancy moves", "saddles_on_the_way": 1, "film's_change": {"furthest_move": "O by 3.17 Å", "move_over_0.5_Å": "4 O and 1 Zn", "bonds_broken": "1 In–O, 1 Al–O and 4 Zn–O", "bonds_made": "3 In–O, 1 Al–O and 1 Zn–O"}, "saddle": {"its_unstable_mode_moves_most": "O", "moving_O's_metals": "Zn at 1.92 Å (4 O), In at 1.95 Å (4 O), In at 2.18 Å (5 O)", "atoms_within_3.5_Å_of_the_moving_O_xyz": "O 0.00 0.00 0.00; Zn -1.52 -0.15 1.16; In 1.23 1.48 0.30; In 0.20 -2.07 -0.67; O -2.33 1.00 -0.21; O -1.27 -2.13 0.87; Al -1.93 0.19 -1.82; O 1.71 -2.28 0.77; O -1.64 -1.55 -1.98; O 0.32 2.93 -0.94; O 2.89 0.93 -0.85; O -0.88 1.09 -2.99; In 2.49 -0.98 -2.11", "imaginary_wavenumber_cm⁻¹": 82}, "end": {"trapped_electrons": {"of_the_highest_filled_level": "In with 4 O has 16% (and gains 0.59 e), Zn with 3 O has 11% (and gains 0.29 e), In with 4 O has 10% (and gains 0.36 e)", "closest_of_those_metals": "In–Zn at 2.66 Å, against 2.99 in the perfect film"}, "metals_about_the_emptied_site": "In2Zn2"}, "end_over_the_start_eV": {"r²SCAN": -0.16, "HSE06": -0.04, "DD-PBE0": -0.03, "HISS": 0.07}, "barrier_eV": {"r²SCAN": 1.62, "HSE06": 1.73, "DD-PBE0": 1.76, "HISS": 1.9}, "barrier's_range_across_methods": {"eV": 0.28, "percent_of_their_mean": 16}, "zero-point_change_eV": -0.03, "rates": {"100 °C": {"prefactor_THz": 9.6, "log10_of_the_rate_per_second": {"HSE06": -10.3, "DD-PBE0": -10.8, "HISS": -12.7}, "range_in_decades": 2.4}, "250 °C": {"prefactor_THz": 8.7, "log10_of_the_rate_per_second": {"HSE06": -3.7, "DD-PBE0": -4.0, "HISS": -5.4}, "range_in_decades": 1.7}, "400 °C": {"prefactor_THz": 8.3, "log10_of_the_rate_per_second": {"HSE06": 0.0, "DD-PBE0": -0.3, "HISS": -1.3}, "range_in_decades": 1.3}}, "notes": ["At the saddle, in r²SCAN, the highest filled level lies over the conduction edge or within 0.3 eV of it, so in a larger cell the band may take its electrons."]}], "notes": ["The search went on past any minimum in which its electrons stayed on the same two metals, or in the same lone pair of a Sn, Sb or Ge, and counted that as its own site.", "At the start, relaxing in HSE06 led to another structure, with a move of 0.8 Å, so that has no value."]}], "note_on_the_runs": "A run of rough relaxations has up to four, with the time of all and the steps of the longest.", "run_times": ["rough r²SCAN relaxations of a search, in our DFT code, 6 runs (153 atoms): 349 to 615 s each on 4 vCPUs (AMD EPYC).", "rough r²SCAN bands, with their saddles and descents, in our DFT code, 34 runs (153 atoms): 226 to 3,350 s each on 4 vCPUs (AMD EPYC, AMD EPYC 9755, Intel Xeon).", "r²SCAN saddle search and single point, in our DFT code, 6 runs (153 atoms): 174 to 277 s each on 8 vCPUs (AMD EPYC, AMD EPYC 9755).", "single points in HSE06, DD-PBE0, HISS, with the search for lower states, in our DFT code, 10 runs (153 atoms): 35 to 84 s each on one H100.", "HSE06 saddle search and single point, in our DFT code, 5 runs (153 atoms): 26 to 76 s each on one H100.", "r²SCAN relaxation and single point, in our DFT code, 6 runs (153 atoms): 128 to 203 s each on 8 vCPUs (AMD EPYC).", "HSE06 relaxation and single point, in our DFT code, 5 runs (153 atoms): 20 to 30 s each on one H100.", "the whole cell's rough r²SCAN force constants, by finite differences, in our DFT code, 11 runs (153 atoms): 137 to 192 s each on one H100.", "single points in r²SCAN, HSE06, DD-PBE0, HISS, with the search for lower states, in our DFT code, 7 runs (153 atoms): 37 to 116 s each on one H100."]}